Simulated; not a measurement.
{"series": "Thermal ALD on RhAl(110) with AlH(CH3)2", "what_changes": "the metal's precursor", "about": "These values are gathered from the members' own records, and the series may have further members that aren't given here. A pair of members is compared in the methods that have both. The methods disagree on it if two put it in opposite orders, each by more than any stated margin, and it's otherwise too close to tell if one is within that margin. Signs are counted likewise. A percentage is null where the mean size is within the margin. Agreement between methods doesn't show that they're right.", "quantities": [{"quantity": "the lowest temperature at which the precursor by itself goes on depositing its metal, or a carbide, nitride, oxide or phosphide of it, in K", "methods_and_checks": ["Our own mean-field simulations of thermal ALD on one face of the film, every 25 °C from 50 to 650 °C, with rate constants from plane-wave DFT: rev-vdW-DF2's structures and vibrations, and each functional's single points. Doses are 10 Pa of the precursor for 2 s and 100 Pa of each co-reactant for 10 s. optB88-vdW is close kin to rev-vdW-DF2, and RPBE has no dispersion, which can give a molecule a false barrier to landing. The model has only the film's own surface and buries free carbon only where a quantity says so, so it can miss the decomposition that ends a real window. It assumes that by-products never return, so that an uphill cycle can run, that a dose of Si or B limits itself, and that just one layer of a compound film can react in a cycle, and mixes freely. It also assumes that H and a co-reactant's own species don't crowd the precursor's, though in DFT's layers they do. Many windows rest on that, so a note gives rev-vdW-DF2's value with shared crowding where it differs. Each cycle has its own list of steps, whose choice can change a carbon-bearing precursor's growth hundreds of times, and decide whether there is any. A full layer can jam, since a step's products need their whole size in it, which can give a false lack of growth. Growth can be very sensitive to those sizes: making one residue 7% smaller cut one cycle's a hundredfold, and giving fragments that differ only in H their own sizes, in place of one, moved some onsets by over 200 K, in several functionals alike. Growth counts as the film's where it's near its composition, the precursor doesn't go on depositing with its residues, and no one foreign solid stays favoured, with over one atom a nm² of its foreign elements on the face, through all the doses (in unlimited growth, the precursor's) of the last cycle, or of most of the last ones where they swing. One usually is after some dose, so a real film may be impure. Growth doesn't count as self-limited where a longer dose of the precursor, or of a co-reactant with Al or Zn, was found to raise the deposit steeply, to several layers. All four functionals put every checked deposition from a halide, a carbonyl or RuO4 too far uphill, by about half of its enthalpy's mean size, so a lack of growth, or etching, may be false even where they agree. This model missed our pass mark against published processes (70% of each outcome right, and temperatures within 50 K, better than guessing their median and 75% in order). So did an earlier version, whose cases guided its changes. It ran at its own doses, on flat faces, and is fitted to no case, but wasn't built blind to any. Growth counted, self-limited or not, at any temperature that the paper tried, unless one foreign solid stayed favoured. The figures are rev-vdW-DF2's. Its new cases are too few for a pass. Of 6 processes that grew the metal, it grew it in 3, but all of those are just old cases with one more dose. In 6 that grew an oxide or a nitride, it grew no metal, but nothing else either. For 7 precursors, its temperatures of decomposition were a mean 219 K from the published ones (42% of the absolute temperature; +162 K with its sign), or 120 K (23%; +40 K) if their carbon can become graphite, against 85 K for guessing their median. Many of the published ones are only upper bounds, and one is disputed. On the old cases, which are no test of the changes, it grew the metal in 19 of the 24 that did (RPBE in 4, and rev-vdW-DF2 in 2 if every adsorbate crowds every other), and wrongly in 3 of the 11 that didn't. It was off by 78 K (16%; +58 K) in 18 lowest reported temperatures of growth, against 47 K for guessing, and by 267 K (50%; +255 K) in 8 of decomposition, or 126 K (24%; +37 K) with graphite, against 86 K. Temperatures outside 50 to 650 °C count as those ends, and without graphite 9 of the 15 precursors didn't decompose below 650 °C. Most of the processes that grew the metal burn the ligands of Ru, Rh or Ir, and none confirms the model's growth from a chloride, or of a silicide or an aluminide. The model also missed our pass mark on published processes for Co, Cu, Ni, Pt, W and four nitrides, with no silicide or aluminide among them. They were listed beforehand, but the model was then changed after runs on closely related cycles, and a few weren't calculated. In rev-vdW-DF2 it grew the metal in 13 of 15 that did (7 if every adsorbate crowds every other, and 4 in RPBE), though two of those were only a Cu precursor's own decomposition. The count stayed at 13 until more of nitrogen's steps were added, which made it 14, but that came after these results had been seen, so the gain is no test. It grew the metal in just 2 of 12 more that had been set aside as poorer tests. It grew a conducting nitride in 2 of 10 that did, and only from 450 °C. Of 28 that gave an oxide, another nitride or nothing, it wrongly grew the conductor in 11 (4 with that crowding), and nothing in 14. With O₂ or O₃ as the only co-reactant, all 12 processes of Co, Cu, Ni and W really gave oxides, but it gave the metal in 7. It was off by a mean 122 K (23% of the absolute temperature; +89 K with its sign) in 11 lowest reported temperatures of growth, most of all on the nitrides, against 79 K for guessing their median. In 11 temperatures of decomposition, many only bounds and none on Cu or Ni, it was off by 264 K (51%; +264 K), or 135 K (26%; +84 K) with graphite, against 66 K. Those figures count as 650 °C the 2 that didn't grow below that, and the 7 that didn't decompose (1 with graphite)."], "members": [{"member": "Rh(C2H4)2Cp", "note": "No temperature can be given in rev-vdW-DF2, r²SCAN+rVV10, optB88-vdW and RPBE. In optB88-vdW it may lie at a temperature above 673 K whose equations couldn't be integrated. The precursor's carbon has no sink in the model's main runs, so any that stays shuts the face, and limits the growth by assumption. A lack of deposition by the precursor alone, or a window's upper end, is therefore no sign that it's stable. In the other limit, if its carbon can also become graphite with no barrier, which may be too easy, the precursor alone first goes on depositing at 425 °C in rev-vdW-DF2. Only bare C atoms and chains become graphite, so any other fragments can jam the face, and delay that by over 100 K."}, {"member": "Rh(CH2CHCH2)(CO)2", "note": "No temperature can be given in rev-vdW-DF2, r²SCAN+rVV10, optB88-vdW and RPBE. With shared crowding, 623 K. The precursor's carbon has no sink in the model's main runs, so any that stays shuts the face, and limits the growth by assumption. A lack of deposition by the precursor alone, or a window's upper end, is therefore no sign that it's stable. In the other limit, if its carbon can also become graphite with no barrier, which may be too easy, the precursor alone first goes on depositing at 375 °C in rev-vdW-DF2. Only bare C atoms and chains become graphite, so any other fragments can jam the face, and delay that by over 100 K."}, {"member": "Rh(CH2CHCH2)3", "note": "No temperature can be given in rev-vdW-DF2, r²SCAN+rVV10, optB88-vdW and RPBE. The precursor's carbon has no sink in the model's main runs, so any that stays shuts the face, and limits the growth by assumption. A lack of deposition by the precursor alone, or a window's upper end, is therefore no sign that it's stable. In the other limit, if its carbon can also become graphite with no barrier, which may be too easy, the precursor alone first goes on depositing at 325 °C in rev-vdW-DF2. Only bare C atoms and chains become graphite, so any other fragments can jam the face, and delay that by over 100 K."}, {"member": "Rh(Me-amd)(CO)2", "note": "Any metal from the precursor by itself grows at this compound face's rates, though it would soon cover the face, so such growth may be false. As the precursor lands, a ligand already lets go of much of its hold on the metal, so its binding includes that, and its first barriers aren't those of the whole molecule. Whether a search finds such a form is partly chance, and can make similar precursors' binding differ by over 2 eV. The precursor's carbon has no sink in the model's main runs, so any that stays shuts the face, and limits the growth by assumption. A lack of deposition by the precursor alone, or a window's upper end, is therefore no sign that it's stable. In the other limit, if its carbon can also become graphite with no barrier, which may be too easy, the precursor alone first goes on depositing at 100 °C in rev-vdW-DF2. Only bare C atoms and chains become graphite, so any other fragments can jam the face, and delay that by over 100 K.", "rev-vdW-DF2": 373.0, "r²SCAN+rVV10": 373.0, "optB88-vdW": 348.0, "RPBE": 348.0}, {"member": "Rh(acac)(CO)2", "note": "No temperature can be given in rev-vdW-DF2, r²SCAN+rVV10, optB88-vdW and RPBE. The precursor's carbon has no sink in the model's main runs, so any that stays shuts the face, and limits the growth by assumption. A lack of deposition by the precursor alone, or a window's upper end, is therefore no sign that it's stable. In the other limit, if its carbon can also become graphite with no barrier, which may be too easy, the precursor alone still stops up to 650 °C in rev-vdW-DF2. Other residues, or fragments that don't reach bare C, can still shut the face, so that is no sign of stability either. Near or below the simulated amounts of O*, DFT's layers rebuild the face or react, so their saturation is unsure, and a real face may go on reacting."}, {"member": "Rh(acac)3", "note": "No temperature can be given in rev-vdW-DF2, r²SCAN+rVV10, optB88-vdW and RPBE. The precursor's carbon has no sink in the model's main runs, so any that stays shuts the face, and limits the growth by assumption. A lack of deposition by the precursor alone, or a window's upper end, is therefore no sign that it's stable. In the other limit, if its carbon can also become graphite with no barrier, which may be too easy, the precursor alone still stops up to 650 °C in rev-vdW-DF2. Other residues, or fragments that don't reach bare C, can still shut the face, so that is no sign of stability either."}, {"member": "RhCl3", "note": "Any metal from the precursor by itself grows at this compound face's rates, though it would soon cover the face, so such growth may be false. In rev-vdW-DF2, if it is as volatile as RhI3, RhCl3's dose is over 10,000 times its vapour pressure at 50 to 575 °C, so it would probably just condense there. The model doesn't let it, so any growth there may be false. Near or below the simulated amounts of Cl*, DFT's layers rebuild the face or react, so their saturation is unsure, and a real face may go on reacting.", "rev-vdW-DF2": 448.0, "r²SCAN+rVV10": 523.0, "optB88-vdW": 473.0, "RPBE": 398.0}, {"member": "RhCp(CO)2", "note": "No temperature can be given in rev-vdW-DF2, r²SCAN+rVV10, optB88-vdW and RPBE. The precursor's carbon has no sink in the model's main runs, so any that stays shuts the face, and limits the growth by assumption. A lack of deposition by the precursor alone, or a window's upper end, is therefore no sign that it's stable. In the other limit, if its carbon can also become graphite with no barrier, which may be too easy, the precursor alone first goes on depositing at 475 °C in rev-vdW-DF2. Only bare C atoms and chains become graphite, so any other fragments can jam the face, and delay that by over 100 K."}, {"member": "RhF6", "note": "None up to 923 K in rev-vdW-DF2, r²SCAN+rVV10, optB88-vdW and RPBE. AlF3 or RhF5 leaves as fast as its vapour pressure in the model allows at 375 °C in rev-vdW-DF2; 500 to 525 °C in r²SCAN+rVV10; 125 and 425 °C in optB88-vdW. That rate is an upper bound, and the pressure can be several powers of ten off, so any etching, onset or end of growth there is unsure. Near or below the simulated amounts of F*, DFT's layers rebuild the face or react, so their saturation is unsure, and a real face may go on reacting."}, {"member": "RhH(PF3)4", "note": "None up to 923 K in rev-vdW-DF2, optB88-vdW and RPBE. Any metal from the precursor by itself grows at this compound face's rates, though it would soon cover the face, so such growth may be false. AlF3 leaves as fast as its vapour pressure in the model allows at 375 °C in rev-vdW-DF2; 425 °C in optB88-vdW. That rate is an upper bound, and the pressure can be several powers of ten off, so any etching, onset or end of growth there is unsure.", "r²SCAN+rVV10": 473.0}, {"member": "[RhCl(CO)2]2", "note": "Any metal from the precursor by itself grows at this compound face's rates, though it would soon cover the face, so such growth may be false. The precursor's carbon has no sink in the model's main runs, so any that stays shuts the face, and limits the growth by assumption. A lack of deposition by the precursor alone, or a window's upper end, is therefore no sign that it's stable. In the other limit, if its carbon can also become graphite with no barrier, which may be too easy, the precursor alone first goes on depositing at 250 °C in rev-vdW-DF2. Only bare C atoms and chains become graphite, so any other fragments can jam the face, and delay that by over 100 K. RhCl3 (which is assumed to be as volatile as RhI3) leaves as fast as its vapour pressure in the model allows at 475 to 575 °C in rev-vdW-DF2; 550 to 650 °C in r²SCAN+rVV10; 525 to 600 °C in optB88-vdW. That rate is an upper bound, and the pressure can be several powers of ten off, so any etching, onset or end of growth there is unsure.", "rev-vdW-DF2": 523.0, "r²SCAN+rVV10": 573.0, "optB88-vdW": 548.0, "RPBE": 498.0}, {"member": "[RhCl(PF3)2]2", "note": "Any metal from the precursor by itself grows at this compound face's rates, though it would soon cover the face, so such growth may be false.", "rev-vdW-DF2": 673.0, "r²SCAN+rVV10": 748.0, "optB88-vdW": 673.0, "RPBE": 673.0}], "agreement": {"margin": 25.0, "all methods but RPBE": {"on_each_member's_sign": {"agree": 4, "disagree": 0}, "on_each_pair's_order": {"agree": 6, "disagree": 0}}, "all methods": {"on_each_member's_sign": {"agree": 4, "disagree": 0}, "on_each_pair's_order": {"agree": 6, "disagree": 0}}, "rev-vdW-DF2 against r²SCAN+rVV10": {"on_each_member's_sign": {"agree": 4, "disagree": 0}, "on_each_pair's_order": {"agree": 6, "disagree": 0}, "mean_difference": -50.0, "mean_absolute_difference_as_percent_of_the_mean_size": 9.0, "mean_absolute_difference_in_changes_between_members_as_percent_of_their_mean_size": 21.3}, "optB88-vdW against r²SCAN+rVV10": {"on_each_member's_sign": {"agree": 4, "disagree": 0}, "on_each_pair's_order": {"agree": 6, "disagree": 0}, "mean_difference": -43.8, "mean_absolute_difference_as_percent_of_the_mean_size": 7.9, "mean_absolute_difference_in_changes_between_members_as_percent_of_their_mean_size": 14.9}, "RPBE against r²SCAN+rVV10": {"on_each_member's_sign": {"agree": 4, "disagree": 0}, "on_each_pair's_order": {"agree": 6, "disagree": 0}, "mean_difference": -75.0, "mean_absolute_difference_as_percent_of_the_mean_size": 13.5, "mean_absolute_difference_in_changes_between_members_as_percent_of_their_mean_size": 25.5}}}, {"quantity": "the lowest temperature at which one dose of the precursor by itself leaves a C atom a nm² in broken ligands, in K", "methods_and_checks": ["Our own mean-field simulations of thermal ALD on one face of the film, every 25 °C from 50 to 650 °C, with rate constants from plane-wave DFT: rev-vdW-DF2's structures and vibrations, and each functional's single points. Doses are 10 Pa of the precursor for 2 s and 100 Pa of each co-reactant for 10 s. optB88-vdW is close kin to rev-vdW-DF2, and RPBE has no dispersion, which can give a molecule a false barrier to landing. The model has only the film's own surface and buries free carbon only where a quantity says so, so it can miss the decomposition that ends a real window. It assumes that by-products never return, so that an uphill cycle can run, that a dose of Si or B limits itself, and that just one layer of a compound film can react in a cycle, and mixes freely. It also assumes that H and a co-reactant's own species don't crowd the precursor's, though in DFT's layers they do. Many windows rest on that, so a note gives rev-vdW-DF2's value with shared crowding where it differs. Each cycle has its own list of steps, whose choice can change a carbon-bearing precursor's growth hundreds of times, and decide whether there is any. A full layer can jam, since a step's products need their whole size in it, which can give a false lack of growth. Growth can be very sensitive to those sizes: making one residue 7% smaller cut one cycle's a hundredfold, and giving fragments that differ only in H their own sizes, in place of one, moved some onsets by over 200 K, in several functionals alike. Growth counts as the film's where it's near its composition, the precursor doesn't go on depositing with its residues, and no one foreign solid stays favoured, with over one atom a nm² of its foreign elements on the face, through all the doses (in unlimited growth, the precursor's) of the last cycle, or of most of the last ones where they swing. One usually is after some dose, so a real film may be impure. Growth doesn't count as self-limited where a longer dose of the precursor, or of a co-reactant with Al or Zn, was found to raise the deposit steeply, to several layers. All four functionals put every checked deposition from a halide, a carbonyl or RuO4 too far uphill, by about half of its enthalpy's mean size, so a lack of growth, or etching, may be false even where they agree. This model missed our pass mark against published processes (70% of each outcome right, and temperatures within 50 K, better than guessing their median and 75% in order). So did an earlier version, whose cases guided its changes. It ran at its own doses, on flat faces, and is fitted to no case, but wasn't built blind to any. Growth counted, self-limited or not, at any temperature that the paper tried, unless one foreign solid stayed favoured. The figures are rev-vdW-DF2's. Its new cases are too few for a pass. Of 6 processes that grew the metal, it grew it in 3, but all of those are just old cases with one more dose. In 6 that grew an oxide or a nitride, it grew no metal, but nothing else either. For 7 precursors, its temperatures of decomposition were a mean 219 K from the published ones (42% of the absolute temperature; +162 K with its sign), or 120 K (23%; +40 K) if their carbon can become graphite, against 85 K for guessing their median. Many of the published ones are only upper bounds, and one is disputed. On the old cases, which are no test of the changes, it grew the metal in 19 of the 24 that did (RPBE in 4, and rev-vdW-DF2 in 2 if every adsorbate crowds every other), and wrongly in 3 of the 11 that didn't. It was off by 78 K (16%; +58 K) in 18 lowest reported temperatures of growth, against 47 K for guessing, and by 267 K (50%; +255 K) in 8 of decomposition, or 126 K (24%; +37 K) with graphite, against 86 K. Temperatures outside 50 to 650 °C count as those ends, and without graphite 9 of the 15 precursors didn't decompose below 650 °C. Most of the processes that grew the metal burn the ligands of Ru, Rh or Ir, and none confirms the model's growth from a chloride, or of a silicide or an aluminide. The model also missed our pass mark on published processes for Co, Cu, Ni, Pt, W and four nitrides, with no silicide or aluminide among them. They were listed beforehand, but the model was then changed after runs on closely related cycles, and a few weren't calculated. In rev-vdW-DF2 it grew the metal in 13 of 15 that did (7 if every adsorbate crowds every other, and 4 in RPBE), though two of those were only a Cu precursor's own decomposition. The count stayed at 13 until more of nitrogen's steps were added, which made it 14, but that came after these results had been seen, so the gain is no test. It grew the metal in just 2 of 12 more that had been set aside as poorer tests. It grew a conducting nitride in 2 of 10 that did, and only from 450 °C. Of 28 that gave an oxide, another nitride or nothing, it wrongly grew the conductor in 11 (4 with that crowding), and nothing in 14. With O₂ or O₃ as the only co-reactant, all 12 processes of Co, Cu, Ni and W really gave oxides, but it gave the metal in 7. It was off by a mean 122 K (23% of the absolute temperature; +89 K with its sign) in 11 lowest reported temperatures of growth, most of all on the nitrides, against 79 K for guessing their median. In 11 temperatures of decomposition, many only bounds and none on Cu or Ni, it was off by 264 K (51%; +264 K), or 135 K (26%; +84 K) with graphite, against 66 K. Those figures count as 650 °C the 2 that didn't grow below that, and the 7 that didn't decompose (1 with graphite)."], "members": [{"member": "Rh(C2H4)2Cp", "note": "None up to 923 K in RPBE. Perhaps lower in rev-vdW-DF2, r²SCAN+rVV10 and optB88-vdW. The precursor's carbon has no sink in the model's main runs, so any that stays shuts the face, and limits the growth by assumption. A lack of deposition by the precursor alone, or a window's upper end, is therefore no sign that it's stable. In the other limit, if its carbon can also become graphite with no barrier, which may be too easy, the precursor alone first goes on depositing at 425 °C in rev-vdW-DF2. Only bare C atoms and chains become graphite, so any other fragments can jam the face, and delay that by over 100 K.", "rev-vdW-DF2": 323.0, "r²SCAN+rVV10": 323.0, "optB88-vdW": 323.0}, {"member": "Rh(CH2CHCH2)(CO)2", "note": "With shared crowding, 423 K. The precursor's carbon has no sink in the model's main runs, so any that stays shuts the face, and limits the growth by assumption. A lack of deposition by the precursor alone, or a window's upper end, is therefore no sign that it's stable. In the other limit, if its carbon can also become graphite with no barrier, which may be too easy, the precursor alone first goes on depositing at 375 °C in rev-vdW-DF2. Only bare C atoms and chains become graphite, so any other fragments can jam the face, and delay that by over 100 K.", "rev-vdW-DF2": 398.0, "r²SCAN+rVV10": 348.0, "optB88-vdW": 423.0, "RPBE": 398.0}, {"member": "Rh(CH2CHCH2)3", "note": "None up to 923 K in RPBE. Perhaps lower in rev-vdW-DF2, r²SCAN+rVV10 and optB88-vdW. The precursor's carbon has no sink in the model's main runs, so any that stays shuts the face, and limits the growth by assumption. A lack of deposition by the precursor alone, or a window's upper end, is therefore no sign that it's stable. In the other limit, if its carbon can also become graphite with no barrier, which may be too easy, the precursor alone first goes on depositing at 325 °C in rev-vdW-DF2. Only bare C atoms and chains become graphite, so any other fragments can jam the face, and delay that by over 100 K.", "rev-vdW-DF2": 323.0, "r²SCAN+rVV10": 323.0, "optB88-vdW": 323.0}, {"member": "Rh(Me-amd)(CO)2", "note": "With shared crowding, 323 K. Any metal from the precursor by itself grows at this compound face's rates, though it would soon cover the face, so such growth may be false. As the precursor lands, a ligand already lets go of much of its hold on the metal, so its binding includes that, and its first barriers aren't those of the whole molecule. Whether a search finds such a form is partly chance, and can make similar precursors' binding differ by over 2 eV. The precursor's carbon has no sink in the model's main runs, so any that stays shuts the face, and limits the growth by assumption. A lack of deposition by the precursor alone, or a window's upper end, is therefore no sign that it's stable. In the other limit, if its carbon can also become graphite with no barrier, which may be too easy, the precursor alone first goes on depositing at 100 °C in rev-vdW-DF2. Only bare C atoms and chains become graphite, so any other fragments can jam the face, and delay that by over 100 K.", "rev-vdW-DF2": 448.0, "r²SCAN+rVV10": 548.0, "optB88-vdW": 398.0, "RPBE": 773.0}, {"member": "Rh(acac)(CO)2", "note": "Perhaps lower in rev-vdW-DF2, r²SCAN+rVV10, optB88-vdW and RPBE. The precursor's carbon has no sink in the model's main runs, so any that stays shuts the face, and limits the growth by assumption. A lack of deposition by the precursor alone, or a window's upper end, is therefore no sign that it's stable. In the other limit, if its carbon can also become graphite with no barrier, which may be too easy, the precursor alone still stops up to 650 °C in rev-vdW-DF2. Other residues, or fragments that don't reach bare C, can still shut the face, so that is no sign of stability either. Near or below the simulated amounts of O*, DFT's layers rebuild the face or react, so their saturation is unsure, and a real face may go on reacting.", "rev-vdW-DF2": 323.0, "r²SCAN+rVV10": 323.0, "optB88-vdW": 323.0, "RPBE": 323.0}, {"member": "Rh(acac)3", "note": "None up to 923 K in RPBE. Perhaps lower in optB88-vdW. The precursor's carbon has no sink in the model's main runs, so any that stays shuts the face, and limits the growth by assumption. A lack of deposition by the precursor alone, or a window's upper end, is therefore no sign that it's stable. In the other limit, if its carbon can also become graphite with no barrier, which may be too easy, the precursor alone still stops up to 650 °C in rev-vdW-DF2. Other residues, or fragments that don't reach bare C, can still shut the face, so that is no sign of stability either.", "rev-vdW-DF2": 348.0, "r²SCAN+rVV10": 373.0, "optB88-vdW": 323.0}, {"member": "RhCp(CO)2", "note": "With shared crowding, 498 K. The precursor's carbon has no sink in the model's main runs, so any that stays shuts the face, and limits the growth by assumption. A lack of deposition by the precursor alone, or a window's upper end, is therefore no sign that it's stable. In the other limit, if its carbon can also become graphite with no barrier, which may be too easy, the precursor alone first goes on depositing at 475 °C in rev-vdW-DF2. Only bare C atoms and chains become graphite, so any other fragments can jam the face, and delay that by over 100 K.", "rev-vdW-DF2": 423.0, "r²SCAN+rVV10": 398.0, "optB88-vdW": 473.0, "RPBE": 523.0}, {"member": "[RhCl(CO)2]2", "note": "None up to 923 K in rev-vdW-DF2, r²SCAN+rVV10, optB88-vdW and RPBE. Any metal from the precursor by itself grows at this compound face's rates, though it would soon cover the face, so such growth may be false. The precursor's carbon has no sink in the model's main runs, so any that stays shuts the face, and limits the growth by assumption. A lack of deposition by the precursor alone, or a window's upper end, is therefore no sign that it's stable. In the other limit, if its carbon can also become graphite with no barrier, which may be too easy, the precursor alone first goes on depositing at 250 °C in rev-vdW-DF2. Only bare C atoms and chains become graphite, so any other fragments can jam the face, and delay that by over 100 K. RhCl3 (which is assumed to be as volatile as RhI3) leaves as fast as its vapour pressure in the model allows at 475 to 575 °C in rev-vdW-DF2; 550 to 650 °C in r²SCAN+rVV10; 525 to 600 °C in optB88-vdW. That rate is an upper bound, and the pressure can be several powers of ten off, so any etching, onset or end of growth there is unsure."}], "agreement": {"margin": 25.0, "all methods but RPBE": {"on_each_member's_sign": {"agree": 7, "disagree": 0}, "on_each_pair's_order": {"agree": 7, "disagree": 1, "too_close_to_tell": 13}}, "all methods": {"on_each_member's_sign": {"agree": 7, "disagree": 0}, "on_each_pair's_order": {"agree": 7, "disagree": 1, "too_close_to_tell": 13}}, "r²SCAN+rVV10 against rev-vdW-DF2": {"on_each_member's_sign": {"agree": 7, "disagree": 0}, "on_each_pair's_order": {"agree": 8, "disagree": 0, "too_close_to_tell": 13}, "mean_difference": 7.14, "mean_absolute_difference_as_percent_of_the_mean_size": 7.7, "mean_absolute_difference_in_changes_between_members_as_percent_of_their_mean_size": 84.6}, "optB88-vdW against rev-vdW-DF2": {"on_each_member's_sign": {"agree": 7, "disagree": 0}, "on_each_pair's_order": {"agree": 12, "disagree": 0, "too_close_to_tell": 9}, "mean_difference": 0.0, "mean_absolute_difference_as_percent_of_the_mean_size": 5.8, "mean_absolute_difference_in_changes_between_members_as_percent_of_their_mean_size": 61.5}, "RPBE against rev-vdW-DF2": {"on_each_member's_sign": {"agree": 4, "disagree": 0}, "on_each_pair's_order": {"agree": 4, "disagree": 0, "too_close_to_tell": 2}, "mean_difference": 106.0, "mean_absolute_difference_as_percent_of_the_mean_size": 26.7, "mean_absolute_difference_in_changes_between_members_as_percent_of_their_mean_size": 268.7}}}, {"quantity": "the lowest temperature at which the precursor by itself goes on depositing if its carbon can also become graphite with no barrier, in K", "methods_and_checks": ["Our own mean-field simulations of thermal ALD on one face of the film, every 25 °C from 50 to 650 °C, with rate constants from plane-wave DFT: rev-vdW-DF2's structures and vibrations, and each functional's single points. Doses are 10 Pa of the precursor for 2 s and 100 Pa of each co-reactant for 10 s. optB88-vdW is close kin to rev-vdW-DF2, and RPBE has no dispersion, which can give a molecule a false barrier to landing. The model has only the film's own surface and buries free carbon only where a quantity says so, so it can miss the decomposition that ends a real window. It assumes that by-products never return, so that an uphill cycle can run, that a dose of Si or B limits itself, and that just one layer of a compound film can react in a cycle, and mixes freely. It also assumes that H and a co-reactant's own species don't crowd the precursor's, though in DFT's layers they do. Many windows rest on that, so a note gives rev-vdW-DF2's value with shared crowding where it differs. Each cycle has its own list of steps, whose choice can change a carbon-bearing precursor's growth hundreds of times, and decide whether there is any. A full layer can jam, since a step's products need their whole size in it, which can give a false lack of growth. Growth can be very sensitive to those sizes: making one residue 7% smaller cut one cycle's a hundredfold, and giving fragments that differ only in H their own sizes, in place of one, moved some onsets by over 200 K, in several functionals alike. Growth counts as the film's where it's near its composition, the precursor doesn't go on depositing with its residues, and no one foreign solid stays favoured, with over one atom a nm² of its foreign elements on the face, through all the doses (in unlimited growth, the precursor's) of the last cycle, or of most of the last ones where they swing. One usually is after some dose, so a real film may be impure. Growth doesn't count as self-limited where a longer dose of the precursor, or of a co-reactant with Al or Zn, was found to raise the deposit steeply, to several layers. All four functionals put every checked deposition from a halide, a carbonyl or RuO4 too far uphill, by about half of its enthalpy's mean size, so a lack of growth, or etching, may be false even where they agree. This model missed our pass mark against published processes (70% of each outcome right, and temperatures within 50 K, better than guessing their median and 75% in order). So did an earlier version, whose cases guided its changes. It ran at its own doses, on flat faces, and is fitted to no case, but wasn't built blind to any. Growth counted, self-limited or not, at any temperature that the paper tried, unless one foreign solid stayed favoured. The figures are rev-vdW-DF2's. Its new cases are too few for a pass. Of 6 processes that grew the metal, it grew it in 3, but all of those are just old cases with one more dose. In 6 that grew an oxide or a nitride, it grew no metal, but nothing else either. For 7 precursors, its temperatures of decomposition were a mean 219 K from the published ones (42% of the absolute temperature; +162 K with its sign), or 120 K (23%; +40 K) if their carbon can become graphite, against 85 K for guessing their median. Many of the published ones are only upper bounds, and one is disputed. On the old cases, which are no test of the changes, it grew the metal in 19 of the 24 that did (RPBE in 4, and rev-vdW-DF2 in 2 if every adsorbate crowds every other), and wrongly in 3 of the 11 that didn't. It was off by 78 K (16%; +58 K) in 18 lowest reported temperatures of growth, against 47 K for guessing, and by 267 K (50%; +255 K) in 8 of decomposition, or 126 K (24%; +37 K) with graphite, against 86 K. Temperatures outside 50 to 650 °C count as those ends, and without graphite 9 of the 15 precursors didn't decompose below 650 °C. Most of the processes that grew the metal burn the ligands of Ru, Rh or Ir, and none confirms the model's growth from a chloride, or of a silicide or an aluminide. The model also missed our pass mark on published processes for Co, Cu, Ni, Pt, W and four nitrides, with no silicide or aluminide among them. They were listed beforehand, but the model was then changed after runs on closely related cycles, and a few weren't calculated. In rev-vdW-DF2 it grew the metal in 13 of 15 that did (7 if every adsorbate crowds every other, and 4 in RPBE), though two of those were only a Cu precursor's own decomposition. The count stayed at 13 until more of nitrogen's steps were added, which made it 14, but that came after these results had been seen, so the gain is no test. It grew the metal in just 2 of 12 more that had been set aside as poorer tests. It grew a conducting nitride in 2 of 10 that did, and only from 450 °C. Of 28 that gave an oxide, another nitride or nothing, it wrongly grew the conductor in 11 (4 with that crowding), and nothing in 14. With O₂ or O₃ as the only co-reactant, all 12 processes of Co, Cu, Ni and W really gave oxides, but it gave the metal in 7. It was off by a mean 122 K (23% of the absolute temperature; +89 K with its sign) in 11 lowest reported temperatures of growth, most of all on the nitrides, against 79 K for guessing their median. In 11 temperatures of decomposition, many only bounds and none on Cu or Ni, it was off by 264 K (51%; +264 K), or 135 K (26%; +84 K) with graphite, against 66 K. Those figures count as 650 °C the 2 that didn't grow below that, and the 7 that didn't decompose (1 with graphite)."], "members": [{"member": "Rh(C2H4)2Cp", "note": "No temperature can be given in RPBE. The precursor's carbon has no sink in the model's main runs, so any that stays shuts the face, and limits the growth by assumption. A lack of deposition by the precursor alone, or a window's upper end, is therefore no sign that it's stable. In the other limit, if its carbon can also become graphite with no barrier, which may be too easy, the precursor alone first goes on depositing at 425 °C in rev-vdW-DF2. Only bare C atoms and chains become graphite, so any other fragments can jam the face, and delay that by over 100 K.", "rev-vdW-DF2": 698.0, "r²SCAN+rVV10": 723.0, "optB88-vdW": 723.0}, {"member": "Rh(CH2CHCH2)(CO)2", "note": "With shared crowding, 623 K. The precursor's carbon has no sink in the model's main runs, so any that stays shuts the face, and limits the growth by assumption. A lack of deposition by the precursor alone, or a window's upper end, is therefore no sign that it's stable. In the other limit, if its carbon can also become graphite with no barrier, which may be too easy, the precursor alone first goes on depositing at 375 °C in rev-vdW-DF2. Only bare C atoms and chains become graphite, so any other fragments can jam the face, and delay that by over 100 K.", "rev-vdW-DF2": 648.0, "r²SCAN+rVV10": 723.0, "optB88-vdW": 648.0, "RPBE": 623.0}, {"member": "Rh(CH2CHCH2)3", "note": "No temperature can be given in RPBE. With shared crowding, 573 K. The precursor's carbon has no sink in the model's main runs, so any that stays shuts the face, and limits the growth by assumption. A lack of deposition by the precursor alone, or a window's upper end, is therefore no sign that it's stable. In the other limit, if its carbon can also become graphite with no barrier, which may be too easy, the precursor alone first goes on depositing at 325 °C in rev-vdW-DF2. Only bare C atoms and chains become graphite, so any other fragments can jam the face, and delay that by over 100 K.", "rev-vdW-DF2": 598.0, "r²SCAN+rVV10": 648.0, "optB88-vdW": 573.0}, {"member": "Rh(Me-amd)(CO)2", "note": "Any metal from the precursor by itself grows at this compound face's rates, though it would soon cover the face, so such growth may be false. As the precursor lands, a ligand already lets go of much of its hold on the metal, so its binding includes that, and its first barriers aren't those of the whole molecule. Whether a search finds such a form is partly chance, and can make similar precursors' binding differ by over 2 eV. The precursor's carbon has no sink in the model's main runs, so any that stays shuts the face, and limits the growth by assumption. A lack of deposition by the precursor alone, or a window's upper end, is therefore no sign that it's stable. In the other limit, if its carbon can also become graphite with no barrier, which may be too easy, the precursor alone first goes on depositing at 100 °C in rev-vdW-DF2. Only bare C atoms and chains become graphite, so any other fragments can jam the face, and delay that by over 100 K.", "rev-vdW-DF2": 373.0, "r²SCAN+rVV10": 373.0, "optB88-vdW": 348.0, "RPBE": 348.0}, {"member": "Rh(acac)(CO)2", "note": "No temperature can be given in rev-vdW-DF2, r²SCAN+rVV10, optB88-vdW and RPBE. The precursor's carbon has no sink in the model's main runs, so any that stays shuts the face, and limits the growth by assumption. A lack of deposition by the precursor alone, or a window's upper end, is therefore no sign that it's stable. In the other limit, if its carbon can also become graphite with no barrier, which may be too easy, the precursor alone still stops up to 650 °C in rev-vdW-DF2. Other residues, or fragments that don't reach bare C, can still shut the face, so that is no sign of stability either. Near or below the simulated amounts of O*, DFT's layers rebuild the face or react, so their saturation is unsure, and a real face may go on reacting."}, {"member": "Rh(acac)3", "note": "No temperature can be given in rev-vdW-DF2, r²SCAN+rVV10, optB88-vdW and RPBE. The precursor's carbon has no sink in the model's main runs, so any that stays shuts the face, and limits the growth by assumption. A lack of deposition by the precursor alone, or a window's upper end, is therefore no sign that it's stable. In the other limit, if its carbon can also become graphite with no barrier, which may be too easy, the precursor alone still stops up to 650 °C in rev-vdW-DF2. Other residues, or fragments that don't reach bare C, can still shut the face, so that is no sign of stability either."}, {"member": "RhCp(CO)2", "note": "With shared crowding, 773 K. The precursor's carbon has no sink in the model's main runs, so any that stays shuts the face, and limits the growth by assumption. A lack of deposition by the precursor alone, or a window's upper end, is therefore no sign that it's stable. In the other limit, if its carbon can also become graphite with no barrier, which may be too easy, the precursor alone first goes on depositing at 475 °C in rev-vdW-DF2. Only bare C atoms and chains become graphite, so any other fragments can jam the face, and delay that by over 100 K.", "rev-vdW-DF2": 748.0, "r²SCAN+rVV10": 748.0, "optB88-vdW": 773.0, "RPBE": 723.0}, {"member": "[RhCl(CO)2]2", "note": "Any metal from the precursor by itself grows at this compound face's rates, though it would soon cover the face, so such growth may be false. The precursor's carbon has no sink in the model's main runs, so any that stays shuts the face, and limits the growth by assumption. A lack of deposition by the precursor alone, or a window's upper end, is therefore no sign that it's stable. In the other limit, if its carbon can also become graphite with no barrier, which may be too easy, the precursor alone first goes on depositing at 250 °C in rev-vdW-DF2. Only bare C atoms and chains become graphite, so any other fragments can jam the face, and delay that by over 100 K. RhCl3 (which is assumed to be as volatile as RhI3) leaves as fast as its vapour pressure in the model allows at 475 to 575 °C in rev-vdW-DF2; 550 to 650 °C in r²SCAN+rVV10; 525 to 600 °C in optB88-vdW. That rate is an upper bound, and the pressure can be several powers of ten off, so any etching, onset or end of growth there is unsure.", "rev-vdW-DF2": 523.0, "r²SCAN+rVV10": 573.0, "optB88-vdW": 548.0, "RPBE": 498.0}], "agreement": {"margin": 25.0, "all methods but RPBE": {"on_each_member's_sign": {"agree": 6, "disagree": 0}, "on_each_pair's_order": {"agree": 11, "disagree": 0, "too_close_to_tell": 4}}, "all methods": {"on_each_member's_sign": {"agree": 6, "disagree": 0}, "on_each_pair's_order": {"agree": 11, "disagree": 0, "too_close_to_tell": 4}}, "r²SCAN+rVV10 against rev-vdW-DF2": {"on_each_member's_sign": {"agree": 6, "disagree": 0}, "on_each_pair's_order": {"agree": 12, "disagree": 0, "too_close_to_tell": 3}, "mean_difference": 33.3, "mean_absolute_difference_as_percent_of_the_mean_size": 5.6, "mean_absolute_difference_in_changes_between_members_as_percent_of_their_mean_size": 22.4}, "optB88-vdW against rev-vdW-DF2": {"on_each_member's_sign": {"agree": 6, "disagree": 0}, "on_each_pair's_order": {"agree": 14, "disagree": 0, "too_close_to_tell": 1}, "mean_difference": 4.17, "mean_absolute_difference_as_percent_of_the_mean_size": 3.5, "mean_absolute_difference_in_changes_between_members_as_percent_of_their_mean_size": 17.3}, "RPBE against rev-vdW-DF2": {"on_each_member's_sign": {"agree": 4, "disagree": 0}, "on_each_pair's_order": {"agree": 6, "disagree": 0}, "mean_difference": -25.0, "mean_absolute_difference_as_percent_of_the_mean_size": 4.4, "mean_absolute_difference_in_changes_between_members_as_percent_of_their_mean_size": 0.0}}}, {"quantity": "the width of the film's window of self-limited growth up to 400 °C, in K (25 for each temperature in it)", "methods_and_checks": ["Our own mean-field simulations of thermal ALD on one face of the film, every 25 °C from 50 to 650 °C, with rate constants from plane-wave DFT: rev-vdW-DF2's structures and vibrations, and each functional's single points. Doses are 10 Pa of the precursor for 2 s and 100 Pa of each co-reactant for 10 s. optB88-vdW is close kin to rev-vdW-DF2, and RPBE has no dispersion, which can give a molecule a false barrier to landing. The model has only the film's own surface and buries free carbon only where a quantity says so, so it can miss the decomposition that ends a real window. It assumes that by-products never return, so that an uphill cycle can run, that a dose of Si or B limits itself, and that just one layer of a compound film can react in a cycle, and mixes freely. It also assumes that H and a co-reactant's own species don't crowd the precursor's, though in DFT's layers they do. Many windows rest on that, so a note gives rev-vdW-DF2's value with shared crowding where it differs. Each cycle has its own list of steps, whose choice can change a carbon-bearing precursor's growth hundreds of times, and decide whether there is any. A full layer can jam, since a step's products need their whole size in it, which can give a false lack of growth. Growth can be very sensitive to those sizes: making one residue 7% smaller cut one cycle's a hundredfold, and giving fragments that differ only in H their own sizes, in place of one, moved some onsets by over 200 K, in several functionals alike. Growth counts as the film's where it's near its composition, the precursor doesn't go on depositing with its residues, and no one foreign solid stays favoured, with over one atom a nm² of its foreign elements on the face, through all the doses (in unlimited growth, the precursor's) of the last cycle, or of most of the last ones where they swing. One usually is after some dose, so a real film may be impure. Growth doesn't count as self-limited where a longer dose of the precursor, or of a co-reactant with Al or Zn, was found to raise the deposit steeply, to several layers. All four functionals put every checked deposition from a halide, a carbonyl or RuO4 too far uphill, by about half of its enthalpy's mean size, so a lack of growth, or etching, may be false even where they agree. This model missed our pass mark against published processes (70% of each outcome right, and temperatures within 50 K, better than guessing their median and 75% in order). So did an earlier version, whose cases guided its changes. It ran at its own doses, on flat faces, and is fitted to no case, but wasn't built blind to any. Growth counted, self-limited or not, at any temperature that the paper tried, unless one foreign solid stayed favoured. The figures are rev-vdW-DF2's. Its new cases are too few for a pass. Of 6 processes that grew the metal, it grew it in 3, but all of those are just old cases with one more dose. In 6 that grew an oxide or a nitride, it grew no metal, but nothing else either. For 7 precursors, its temperatures of decomposition were a mean 219 K from the published ones (42% of the absolute temperature; +162 K with its sign), or 120 K (23%; +40 K) if their carbon can become graphite, against 85 K for guessing their median. Many of the published ones are only upper bounds, and one is disputed. On the old cases, which are no test of the changes, it grew the metal in 19 of the 24 that did (RPBE in 4, and rev-vdW-DF2 in 2 if every adsorbate crowds every other), and wrongly in 3 of the 11 that didn't. It was off by 78 K (16%; +58 K) in 18 lowest reported temperatures of growth, against 47 K for guessing, and by 267 K (50%; +255 K) in 8 of decomposition, or 126 K (24%; +37 K) with graphite, against 86 K. Temperatures outside 50 to 650 °C count as those ends, and without graphite 9 of the 15 precursors didn't decompose below 650 °C. Most of the processes that grew the metal burn the ligands of Ru, Rh or Ir, and none confirms the model's growth from a chloride, or of a silicide or an aluminide. The model also missed our pass mark on published processes for Co, Cu, Ni, Pt, W and four nitrides, with no silicide or aluminide among them. They were listed beforehand, but the model was then changed after runs on closely related cycles, and a few weren't calculated. In rev-vdW-DF2 it grew the metal in 13 of 15 that did (7 if every adsorbate crowds every other, and 4 in RPBE), though two of those were only a Cu precursor's own decomposition. The count stayed at 13 until more of nitrogen's steps were added, which made it 14, but that came after these results had been seen, so the gain is no test. It grew the metal in just 2 of 12 more that had been set aside as poorer tests. It grew a conducting nitride in 2 of 10 that did, and only from 450 °C. Of 28 that gave an oxide, another nitride or nothing, it wrongly grew the conductor in 11 (4 with that crowding), and nothing in 14. With O₂ or O₃ as the only co-reactant, all 12 processes of Co, Cu, Ni and W really gave oxides, but it gave the metal in 7. It was off by a mean 122 K (23% of the absolute temperature; +89 K with its sign) in 11 lowest reported temperatures of growth, most of all on the nitrides, against 79 K for guessing their median. In 11 temperatures of decomposition, many only bounds and none on Cu or Ni, it was off by 264 K (51%; +264 K), or 135 K (26%; +84 K) with graphite, against 66 K. Those figures count as 650 °C the 2 that didn't grow below that, and the 7 that didn't decompose (1 with graphite)."], "members": [{"member": "Rh(C2H4)2Cp", "note": "The precursor's carbon has no sink in the model's main runs, so any that stays shuts the face, and limits the growth by assumption. A lack of deposition by the precursor alone, or a window's upper end, is therefore no sign that it's stable. In the other limit, if its carbon can also become graphite with no barrier, which may be too easy, the precursor alone first goes on depositing at 425 °C in rev-vdW-DF2. Only bare C atoms and chains become graphite, so any other fragments can jam the face, and delay that by over 100 K.", "rev-vdW-DF2": 0.0, "r²SCAN+rVV10": 0.0, "optB88-vdW": 0.0, "RPBE": 0.0}, {"member": "Rh(CH2CHCH2)(CO)2", "note": "The precursor's carbon has no sink in the model's main runs, so any that stays shuts the face, and limits the growth by assumption. A lack of deposition by the precursor alone, or a window's upper end, is therefore no sign that it's stable. In the other limit, if its carbon can also become graphite with no barrier, which may be too easy, the precursor alone first goes on depositing at 375 °C in rev-vdW-DF2. Only bare C atoms and chains become graphite, so any other fragments can jam the face, and delay that by over 100 K.", "rev-vdW-DF2": 0.0, "r²SCAN+rVV10": 0.0, "optB88-vdW": 0.0, "RPBE": 0.0}, {"member": "Rh(CH2CHCH2)3", "note": "The precursor's carbon has no sink in the model's main runs, so any that stays shuts the face, and limits the growth by assumption. A lack of deposition by the precursor alone, or a window's upper end, is therefore no sign that it's stable. In the other limit, if its carbon can also become graphite with no barrier, which may be too easy, the precursor alone first goes on depositing at 325 °C in rev-vdW-DF2. Only bare C atoms and chains become graphite, so any other fragments can jam the face, and delay that by over 100 K.", "rev-vdW-DF2": 0.0, "r²SCAN+rVV10": 0.0, "optB88-vdW": 0.0, "RPBE": 0.0}, {"member": "Rh(Me-amd)(CO)2", "note": "Any metal from the precursor by itself grows at this compound face's rates, though it would soon cover the face, so such growth may be false. As the precursor lands, a ligand already lets go of much of its hold on the metal, so its binding includes that, and its first barriers aren't those of the whole molecule. Whether a search finds such a form is partly chance, and can make similar precursors' binding differ by over 2 eV. The precursor's carbon has no sink in the model's main runs, so any that stays shuts the face, and limits the growth by assumption. A lack of deposition by the precursor alone, or a window's upper end, is therefore no sign that it's stable. In the other limit, if its carbon can also become graphite with no barrier, which may be too easy, the precursor alone first goes on depositing at 100 °C in rev-vdW-DF2. Only bare C atoms and chains become graphite, so any other fragments can jam the face, and delay that by over 100 K.", "rev-vdW-DF2": 0.0, "r²SCAN+rVV10": 0.0, "optB88-vdW": 0.0, "RPBE": 0.0}, {"member": "Rh(acac)(CO)2", "note": "The precursor's carbon has no sink in the model's main runs, so any that stays shuts the face, and limits the growth by assumption. A lack of deposition by the precursor alone, or a window's upper end, is therefore no sign that it's stable. In the other limit, if its carbon can also become graphite with no barrier, which may be too easy, the precursor alone still stops up to 650 °C in rev-vdW-DF2. Other residues, or fragments that don't reach bare C, can still shut the face, so that is no sign of stability either. Near or below the simulated amounts of O*, DFT's layers rebuild the face or react, so their saturation is unsure, and a real face may go on reacting.", "rev-vdW-DF2": 0.0, "r²SCAN+rVV10": 0.0, "optB88-vdW": 0.0, "RPBE": 0.0}, {"member": "Rh(acac)3", "note": "The precursor's carbon has no sink in the model's main runs, so any that stays shuts the face, and limits the growth by assumption. A lack of deposition by the precursor alone, or a window's upper end, is therefore no sign that it's stable. In the other limit, if its carbon can also become graphite with no barrier, which may be too easy, the precursor alone still stops up to 650 °C in rev-vdW-DF2. Other residues, or fragments that don't reach bare C, can still shut the face, so that is no sign of stability either.", "rev-vdW-DF2": 0.0, "r²SCAN+rVV10": 0.0, "optB88-vdW": 0.0, "RPBE": 0.0}, {"member": "RhCl3", "note": "Any metal from the precursor by itself grows at this compound face's rates, though it would soon cover the face, so such growth may be false. In rev-vdW-DF2, if it is as volatile as RhI3, RhCl3's dose is over 10,000 times its vapour pressure at 50 to 575 °C, so it would probably just condense there. The model doesn't let it, so any growth there may be false. Near or below the simulated amounts of Cl*, DFT's layers rebuild the face or react, so their saturation is unsure, and a real face may go on reacting.", "rev-vdW-DF2": 0.0, "r²SCAN+rVV10": 0.0, "optB88-vdW": 0.0, "RPBE": 0.0}, {"member": "RhCp(CO)2", "note": "The precursor's carbon has no sink in the model's main runs, so any that stays shuts the face, and limits the growth by assumption. A lack of deposition by the precursor alone, or a window's upper end, is therefore no sign that it's stable. In the other limit, if its carbon can also become graphite with no barrier, which may be too easy, the precursor alone first goes on depositing at 475 °C in rev-vdW-DF2. Only bare C atoms and chains become graphite, so any other fragments can jam the face, and delay that by over 100 K.", "rev-vdW-DF2": 0.0, "r²SCAN+rVV10": 0.0, "optB88-vdW": 0.0, "RPBE": 0.0}, {"member": "RhF6", "note": "AlF or AlF3 or RhF4 or RhF5 leaves as fast as its vapour pressure in the model allows at 75 to 100 and 350 to 500 °C in rev-vdW-DF2; 150 to 175 and 500 to 650 °C in r²SCAN+rVV10; 125 to 175 and 400 to 550 °C in optB88-vdW; 150 to 175 °C in RPBE. That rate is an upper bound, and the pressure can be several powers of ten off, so any etching, onset or end of growth there is unsure. At 375 °C in rev-vdW-DF2; 375 to 400 °C in optB88-vdW the cycles don't settle, but swing, and their mean is given. Such swings need the model's uniform layer, and may not be real. In rev-vdW-DF2 at 350 to 400 °C a dose converts or removes nearly all of the main solid in the one layer within reach, so with a deeper reach it might go on. Near or below the simulated amounts of F*, DFT's layers rebuild the face or react, so their saturation is unsure, and a real face may go on reacting.", "rev-vdW-DF2": 0.0, "r²SCAN+rVV10": 0.0, "optB88-vdW": 0.0, "RPBE": 0.0}, {"member": "RhH(PF3)4", "note": "Any metal from the precursor by itself grows at this compound face's rates, though it would soon cover the face, so such growth may be false. AlF3 leaves as fast as its vapour pressure in the model allows at 375 °C in rev-vdW-DF2; 425 °C in optB88-vdW. That rate is an upper bound, and the pressure can be several powers of ten off, so any etching, onset or end of growth there is unsure.", "rev-vdW-DF2": 0.0, "r²SCAN+rVV10": 0.0, "optB88-vdW": 0.0, "RPBE": 0.0}, {"member": "[RhCl(CO)2]2", "note": "Any metal from the precursor by itself grows at this compound face's rates, though it would soon cover the face, so such growth may be false. The precursor's carbon has no sink in the model's main runs, so any that stays shuts the face, and limits the growth by assumption. A lack of deposition by the precursor alone, or a window's upper end, is therefore no sign that it's stable. In the other limit, if its carbon can also become graphite with no barrier, which may be too easy, the precursor alone first goes on depositing at 250 °C in rev-vdW-DF2. Only bare C atoms and chains become graphite, so any other fragments can jam the face, and delay that by over 100 K. RhCl3 (which is assumed to be as volatile as RhI3) leaves as fast as its vapour pressure in the model allows at 475 to 575 °C in rev-vdW-DF2; 550 to 650 °C in r²SCAN+rVV10; 525 to 600 °C in optB88-vdW. That rate is an upper bound, and the pressure can be several powers of ten off, so any etching, onset or end of growth there is unsure. In rev-vdW-DF2 at 325 to 375 °C a dose converts or removes nearly all of the main solid in the one layer within reach, so with a deeper reach it might go on.", "rev-vdW-DF2": 0.0, "r²SCAN+rVV10": 0.0, "optB88-vdW": 0.0, "RPBE": 0.0}, {"member": "[RhCl(PF3)2]2", "note": "Any metal from the precursor by itself grows at this compound face's rates, though it would soon cover the face, so such growth may be false. In rev-vdW-DF2 at 325 to 400 °C a dose converts or removes nearly all of the main solid in the one layer within reach, so with a deeper reach it might go on.", "rev-vdW-DF2": 0.0, "r²SCAN+rVV10": 0.0, "optB88-vdW": 0.0, "RPBE": 0.0}], "agreement": {"margin": 25.0, "all methods but RPBE": {"on_each_member's_sign": {"agree": 0, "disagree": 0, "too_close_to_tell": 12}, "on_each_pair's_order": {"agree": 0, "disagree": 0, "too_close_to_tell": 66}}, "all methods": {"on_each_member's_sign": {"agree": 0, "disagree": 0, "too_close_to_tell": 12}, "on_each_pair's_order": {"agree": 0, "disagree": 0, "too_close_to_tell": 66}}, "r²SCAN+rVV10 against rev-vdW-DF2": {"on_each_member's_sign": {"agree": 0, "disagree": 0, "too_close_to_tell": 12}, "on_each_pair's_order": {"agree": 0, "disagree": 0, "too_close_to_tell": 66}, "mean_difference": 0.0, "mean_absolute_difference_as_percent_of_the_mean_size": null, "mean_absolute_difference_in_changes_between_members_as_percent_of_their_mean_size": null}, "optB88-vdW against rev-vdW-DF2": {"on_each_member's_sign": {"agree": 0, "disagree": 0, "too_close_to_tell": 12}, "on_each_pair's_order": {"agree": 0, "disagree": 0, "too_close_to_tell": 66}, "mean_difference": 0.0, "mean_absolute_difference_as_percent_of_the_mean_size": null, "mean_absolute_difference_in_changes_between_members_as_percent_of_their_mean_size": null}, "RPBE against rev-vdW-DF2": {"on_each_member's_sign": {"agree": 0, "disagree": 0, "too_close_to_tell": 12}, "on_each_pair's_order": {"agree": 0, "disagree": 0, "too_close_to_tell": 66}, "mean_difference": 0.0, "mean_absolute_difference_as_percent_of_the_mean_size": null, "mean_absolute_difference_in_changes_between_members_as_percent_of_their_mean_size": null}}}]}